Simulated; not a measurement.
{"property": "energy of slip along a plane", "host": "HfB2", "host_structure": "AlB2-type", "slip": "slip by 1/3[1 1 -2 0] on (0 0 0 1)", "series": ["The slip by 1/3[1 1 -2 0] on (0 0 0 1) in AlB2-type crystals", "Slip in AlB2-type HfB2"], "definition": "It's the generalised stacking-fault energy: the excess over the perfect crystal, for each unit of area, as the crystal above a plane slips on that below. Its highest value is the unstable fault energy, and isn't a dislocation's Peierls barrier. On the straight path the atoms and the cell relax only along the normal. Its second half mirrors its first. On the free path they also relax sideways, at right angles to the vector. No atom relaxes along the vector, and the plane keeps its smallest cell, so a lower route may exist. This slip was chosen for its wide gap and short vector, and needn't be one that the crystal uses. Where the plane has unlike gaps between its layers of atoms, the curve is for one of them, which the structure shows.", "method": "r²SCAN, with plane waves and PAW, in a leaning periodic cell of 18 atoms with no vacuum, and one slip plane in its 21 Å. The learned potential PET-MAD mapped 121 shifts, up to 1.1 Å to either side of the straight path. Its lowest route gave the free path's starts. The plane waves faded out smoothly about a cutoff of 330 eV, with Gaussian smearing of 0.2 eV, and energies are taken to zero width. It was relaxed on 11×11×2 (generalised) k-points, and its energy is on 18×18×2 (generalised). The DFT code's search for lower electronic states ran on each final structure, and included magnetic ones. PBEsol, RPBE and LDA repeated the highest points as single points on r²SCAN's structures, at 300, 300 and 300 eV. The structures were scaled by 0.995 for PBEsol, 1.008 for RPBE and 0.988 for LDA, which brings the pure host to that functional's own volume. There is no spin–orbit coupling, and no vibration or temperature. Neighbours are listed out to 2.21 Å, or to 1.22 times the nearest one's distance if that is more.", "known_errors": "The energy of slip hasn't been checked against measurements. Cells half as long again moved six curves' tops by 0.3% on average. A search on a wider grid, with about four times the points, found no lower unbroken path for any of 20 curves drawn at random.", "geometry_r2SCAN": {"vector_in_the_printed_cells_ang": [-3.136, 0.0, 0.0], "its_length_ang": 3.136, "gap_between_the_atomic_planes_ang": 1.74}, "straight_path": {"highest_energy_mJ_per_m2": {"r2SCAN": 3596, "PBEsol": 3719, "RPBE": 3318, "LDA": 3835}, "agreement": "The methods agree on the sign. They span 517, or 14% of their mean size.", "its_share_of_the_vector": 0.5, "steepest_slope_r2SCAN_GPa": 40.74, "curve_r2SCAN": {"share_of_the_vector": [0.083, 0.167, 0.25, 0.333, 0.417, 0.5], "energy_mJ_per_m2": [449, 1450, 2403, 3071, 3462, 3596], "restoring_stress_GPa": [31.74, 40.18, 31.04, 19.83, 9.61, 0.0], "expansion_along_the_normal_ang": [0.04, 0.16, 0.28, 0.38, 0.44, 0.46], "shortest_distance_across_the_plane_ang": ["Hf–B 2.40", "Hf–B 2.38", "Hf–B 2.41", "Hf–B 2.43", "Hf–B 2.45", "Hf–B 2.45"]}, "at_the_highest_point_r2SCAN": {"on_the_coarser_mesh_mJ_per_m2": 3594, "nearest_inequivalent_atoms": [{"element": "Hf", "height_ang": -4.57, "neighbours_ang": "12 B at 2.513", "bader_charge_e": 1.7}, {"element": "B", "height_ang": -2.83, "neighbours_ang": "3 B at 1.811", "bader_charge_e": -0.9}, {"element": "Hf", "height_ang": -1.14, "neighbours_ang": "2 B at 2.450, 6 B at 2.477", "bader_charge_e": 1.5}, {"element": "B", "height_ang": 1.14, "neighbours_ang": "3 B at 1.811", "bader_charge_e": -0.71}, {"element": "Hf", "height_ang": 2.85, "neighbours_ang": "6 B at 2.491, 6 B at 2.508", "bader_charge_e": 1.74}, {"element": "B", "height_ang": 4.58, "neighbours_ang": "3 B at 1.811", "bader_charge_e": -0.86}], "cell_ang": [[3.136, 0.0, 0.0], [1.568, 2.716, 0.0], [-1.568, 0.0, 21.338]], "atoms_ang": ["B 3.136 1.811 0.831", "B 1.568 0.905 0.831", "Hf 0.000 0.000 2.565", "B 3.136 1.811 4.311", "B 1.568 0.905 4.311", "Hf 0.000 0.000 6.054", "B 3.136 1.811 7.797", "B 1.568 0.905 7.797", "Hf 0.000 0.000 9.487", "B 1.568 1.811 11.764", "B 0.000 0.905 11.764", "Hf 1.568 0.000 13.475", "B 1.568 1.811 15.210", "B 0.000 0.905 15.210", "Hf 1.568 0.000 16.943", "B 1.568 1.811 18.689", "B 0.000 0.905 18.689", "Hf 1.568 0.000 20.434"]}}, "free_path": {"highest_energy_mJ_per_m2": {"r2SCAN": 3089, "PBEsol": 3210, "RPBE": 2863, "LDA": 3308}, "agreement": "The methods agree on the sign. They span 445, or 14% of their mean size.", "its_share_of_the_vector": 0.37, "curve_r2SCAN": {"share_of_the_vector": [0.083, 0.167, 0.25, 0.333, 0.37, 0.417, 0.5, 0.583, 0.667, 0.75, 0.833, 0.917], "energy_mJ_per_m2": [448, 1446, 2396, 3030, 3089, 3060, 2984, 3060, 3030, 2396, 1446, 448], "restoring_stress_GPa": [31.7, 40.14, 30.98, 10.7, 0.88, -3.71, 0.0, 3.7, -10.7, -30.98, -40.14, -31.7], "expansion_along_the_normal_ang": [0.04, 0.15, 0.28, 0.36, 0.37, 0.37, 0.36, 0.37, 0.36, 0.28, 0.15, 0.04], "move_to_the_side_ang": [0.0, 0.0, 0.0, -0.43, -0.64, -0.8, -0.9, -0.8, -0.43, 0.0, 0.0, 0.0], "shortest_distance_across_the_plane_ang": ["Hf–B 2.40", "Hf–B 2.38", "Hf–B 2.41", "Hf–B 2.35", "Hf–B 2.32", "Hf–B 2.29", "Hf–B 2.27", "Hf–B 2.29", "Hf–B 2.35", "Hf–B 2.41", "Hf–B 2.38", "Hf–B 2.40"]}, "at_the_highest_point_r2SCAN": {"on_the_coarser_mesh_mJ_per_m2": 3079, "nearest_inequivalent_atoms": [{"element": "B", "height_ang": -2.83, "neighbours_ang": "3 B at 1.811", "bader_charge_e": -0.9}, {"element": "Hf", "height_ang": -1.14, "neighbours_ang": "1 B at 2.321, 1 B at 2.475, 2 B at 2.480, 2 B at 2.490, 1 B at 2.495, 1 B at 2.628, 1 B at 2.641", "bader_charge_e": 1.54}, {"element": "B", "height_ang": 0.94, "neighbours_ang": "3 B at 1.821", "bader_charge_e": -0.58}, {"element": "B", "height_ang": 1.14, "neighbours_ang": "3 B at 1.821", "bader_charge_e": -0.91}, {"element": "Hf", "height_ang": 2.75, "neighbours_ang": "2 B at 2.421, 1 B at 2.433, 3 B at 2.509, 3 B at 2.521, 1 B at 2.552, 2 B at 2.566", "bader_charge_e": 1.74}, {"element": "B", "height_ang": 4.49, "neighbours_ang": "3 B at 1.811", "bader_charge_e": -0.86}], "cell_ang": [[3.136, 0.0, 0.0], [1.568, 2.716, 0.0], [-1.16, 0.641, 21.251]], "atoms_ang": ["B 3.136 1.784 0.940", "B 1.568 0.879 0.938", "Hf 1.568 2.690 2.675", "B 3.136 1.784 4.417", "B 1.568 0.879 4.421", "Hf 1.568 2.689 6.159", "B 3.136 1.786 7.891", "B 1.568 0.880 7.910", "Hf 1.568 2.686 9.603", "B 1.976 2.436 11.873", "B 0.408 1.533 11.676", "Hf 1.976 0.615 13.487", "B 1.976 2.426 15.241", "B 0.408 1.521 15.223", "Hf 1.976 0.615 16.966", "B 1.976 2.425 18.714", "B 0.408 1.520 18.709", "Hf 1.976 0.614 20.454"]}}, "perfect_crystal_r2SCAN": {"space_group": "P6/mmm (191)", "unstrained_cell_to_which_the_indices_refer": {"a_ang": 3.136, "b_ang": 3.136, "c_ang": 3.48, "alpha": 90.0, "beta": 90.0, "gamma": 120.0}, "bulk_modulus_at_fixed_shape_and_sites_GPa": 258, "atoms": [{"element": "B", "neighbours_ang": "3 B at 1.811", "bader_charge_e": -0.85}, {"element": "Hf", "neighbours_ang": "12 B at 2.511", "bader_charge_e": 1.7}]}, "run_times": ["r²SCAN relaxation of the perfect crystal, in the DFT code (3 atoms): 18 s on 8 vCPUs (AMD EPYC).", "a search of paths of slip on the learned potential PET-MAD (12 atoms): 30 s on 16 vCPUs (Intel Xeon).", "r²SCAN single points of the perfect crystal, in the DFT code (18 atoms): 44 s on 8 vCPUs (AMD EPYC 9755).", "r²SCAN relaxations and single points along a slip, in the DFT code, 4 runs (18 atoms): 286 to 3,110 s each on 16 vCPUs (AMD EPYC, AMD EPYC 9755).", "PBEsol search for the perfect crystal's volume, in the DFT code (3 atoms): 5 s on 8 vCPUs (AMD EPYC).", "PBEsol single points on r²SCAN's structures, in the DFT code (18 atoms): 120 s on 16 vCPUs (Intel Xeon).", "RPBE search for the perfect crystal's volume, in the DFT code (3 atoms): 5 s on 8 vCPUs (AMD EPYC).", "RPBE single points on r²SCAN's structures, in the DFT code (18 atoms): 173 s on 16 vCPUs (AMD EPYC).", "LDA search for the perfect crystal's volume, in the DFT code (3 atoms): 5 s on 8 vCPUs (AMD EPYC).", "LDA single points on r²SCAN's structures, in the DFT code (18 atoms): 240 s on 16 vCPUs (Intel Xeon)."]}